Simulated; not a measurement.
{"reaction": "MoBr4 + BH3 → MoHBr3 + BH2Br", "what": "Exchange of ligands in the gas: Br on Mo changes places with H on the B of BH3.", "about": "One reaction of two uncharged molecules in the gas. The first is a precursor for atomic layer or chemical vapour deposition, a fragment of one or the product of its earlier exchanges, and the other a co-reactant, etchant, by-product or radical that it may meet. Such reactions run where doses overlap, and are only analogues of those on a surface. The reaction was listed by rule, so the same pair may react faster in another way, and its molecules may never have been made. Each is taken as a monomer, though some, such as BH3 and many of Al's, dimerise. Formulas show which atoms are joined, and no multiple bonds.", "method": {"program": "PySCF 2.15.1, in Gaussian basis sets with density fitting. Elements beyond Kr have scalar-relativistic core potentials, and lighter ones no relativity.", "search": "The learned potential OrbMol-v2 searched each molecule's shapes, conformers and spins. It sought the path from random guesses with the bonds half made, and by drawing the free molecules together, and followed each saddle down on both sides. Isomers of one complex are taken to interconvert freely.", "structures": "The lowest few forms of each molecule and the lowest path's saddles were relaxed in ωB97X-D3(BJ), in def2-TZVP with def2-SVP on C and H. So were that path's intermediates, and the reactants' complex and the deepest one where the potential binds them by over 34 kJ/mol, in one whole spin. That functional also gave the harmonic vibrations (by finite differences), the dipoles, the Mayer bond orders and the Hirshfeld charges, whose free atoms are spherical, spin-restricted Hartree–Fock ones. A structure that is marked as repeated is ωB97X-V's instead, as are its vibrations.", "energies": "Single points on those structures in def2-TZVPD, with no counterpoise correction. ωB97M-V is the main method, and each molecule has the spin that is lowest in it. Open shells are unrestricted, and so is a singlet saddle, pair's complex or molecule with a partly filled d shell, where ωB97X-D3(BJ) finds that lower. Those states were tested for stability only in that functional, from which the others start. The d⁰ molecules of Cr, Ru and Os were tested too, unless a doubt says otherwise, but are taken as open shells only where all four functionals prefer that by 8 kJ/mol or more, since exact exchange favours it. Other singlet molecules are restricted and untested. r²SCAN has no exact exchange, and usually puts barriers too low. Spin–orbit coupling is left out, but for the levels of free O, OH and halogen atoms, which are from separate first-order PBE0 runs in our DFT code.", "CCSD(T)": "On restricted Hartree–Fock orbitals with a frozen core, in def2-TZVPP, plus MP2's change on going to def2-QZVPP. It isn't extrapolated to a complete basis. Transition metals' outer s and p shells, and the d shells of Ga to Br and In to I, are correlated in these valence bases with no counterpoise correction, which overbinds their saddles and complexes (by up to 26 kJ/mol, or 39%, in a few tests in MP2).", "thermal_terms": "Ideal gases at 1 bar, of rigid rotors with unscaled harmonic vibrations, each in one conformer. The entropy of modes under about 100 cm⁻¹ is damped by Grimme's formula. All the methods share these terms.", "rates": "Transition-state theory from the free reactants over each saddle, with Eckart's tunnelling. That is in series with their meeting, as hard spheres 5 Å across, and with the products' parting, by detailed balance with such a meeting (or for a single product, with its falling apart at kT/h). They're forward rates, in the limit of high pressure, with any complex in a steady state. An error of 10 kJ/mol changes one eightfold at 300 °C. The shared entropies' error can be tenfold too, and isn't in the spread."}, "known_errors": ["Against measurements on small molecules, ωB97M-V missed three of our five marks. Its reaction enthalpies are off by 7 kJ/mol on average (8%) in 27 cases with no transition metal, which passed, and by 20 (24%) in 14 with one, which missed. Its 16 rates of abstraction are off threefold on average, which passed. Its 12 other rates are off twentyfold, and their changes between like cases by 106%, which missed. The worst are its only two of transition metals: Ti(NMe2)4 with NH3 is ten million times too slow, for no known reason, and Fe(CO)4 with H2, which changes spin, 20,000 times too fast. Its 20 activation energies are off by 7 kJ/mol (42%), which missed. In that order CCSD(T), which lacks that Ti case, is off by 6%, 16%, elevenfold, eightfold and 21%. Four more cases have no calculated rate. Nearly all the rates are of silanes and germanes, and none is of Mo, W, Ru, Rh or Ir, nor of an exchange between centres, a silylation, an addition to an oxo or a transfer of O.", "In 47 random cases with a rate, most of them small, a separate search from other random starts gave one over ten times higher in 1 (2%), by 300,000 times, and over ten times lower in 2.", "DFT refines only the potential's lowest saddle for a stage, unless that fails. "], "molecules": {"MoBr4": {"spin": "triplet", "other_spins_over_it_kJ_mol": {"singlet, as one determinant that mixes spins (⟨S²⟩ is 1.00 in ωB97M-V), so the pure spin's gap can be twice this": {"ωB97M-V": 33.7, "PW6B95-D3(BJ)": 31.6, "PBE0-D3(BJ)": 34.6, "r²SCAN-D4": 41.5}}, "reacting_bonds": ["Mo–Br 2.36 Å, order 1.17"], "charges_e": ["Mo +0.49"], "dipole_D": 0.0, "symmetry_number": 12}, "BH3": {"spin": "singlet", "reacting_bonds": ["B–H 1.20 Å, order 0.98"], "charges_e": ["B +0.18"], "dipole_D": 0.0, "symmetry_number": 6}, "MoHBr3": {"spin": "triplet", "other_spins_over_it_kJ_mol": {"singlet, as one determinant that mixes spins (⟨S²⟩ is 1.00 in ωB97M-V), so the pure spin's gap can be twice this": {"ωB97M-V": 38.4, "PW6B95-D3(BJ)": 34.5, "PBE0-D3(BJ)": 37.4, "r²SCAN-D4": 42.3}}, "reacting_bonds": ["Mo–H 1.65 Å, order 0.97"], "charges_e": ["Mo +0.47"], "dipole_D": 0.32, "symmetry_number": 3}, "BH2Br": {"spin": "singlet", "reacting_bonds": ["B–Br 1.89 Å, order 1.34"], "charges_e": ["B +0.15"], "dipole_D": 0.66, "symmetry_number": 2}}, "reaction_enthalpy_at_298_K_kJ_mol": {"ωB97M-V": 21.8, "PW6B95-D3(BJ)": 33.4, "PBE0-D3(BJ)": 28.3, "r²SCAN-D4": 32.5, "CCSD(T)": 27.5, "range": "11.6 kJ/mol, 40% of their mean size", "signs": "agree"}, "of_which_zero_point_kJ_mol": 0.8, "reaction_entropy_at_298_K_J_mol_K": 33.8, "ωB97M-V_reaction_free_energy_at_1_bar_kJ_mol": {"100 °C": 8.6, "200 °C": 4.4, "300 °C": 0.1, "400 °C": -4.4}, "paths": [{"whole_spin": "triplet", "tries": 192, "path": "The lowest that one search found. A lower one may exist.", "another_search": "Those tries were in two searches, and the other's path is 0.5 powers of ten slower at 300 °C in ωB97M-V.", "stages": [{"no_barrier": "On the potential the free reactants can fall together into an intermediate with both the old and the new bonds with no barrier. ωB97X-D3(BJ) single points at 20 places on that approach, from -7 to -80 kJ/mol over those molecules in their lowest spins, show none over 4 kJ/mol, though one between two of them wouldn't show, and that functional and basis tend to bind more than ωB97M-V does."}, {"no_barrier": "On the potential the free products can fall together into an intermediate with both the old and the new bonds with no barrier. ωB97X-D3(BJ) single points at 21 places on that approach, from -10 to -138 kJ/mol over those molecules in their lowest spins, show none over 4 kJ/mol, though one between two of them wouldn't show, and that functional and basis tend to bind more than ωB97M-V does."}]}], "rates": {"no_saddle": "The methods enter only by the reaction's free energy, so their agreement says nothing of the rate's error.", "°C": [100, 200, 300, 400], "log10_rate_constant_cm3_per_molecule_and_s": {"ωB97M-V": [-10.8, -10.1, -9.7, -9.4], "PW6B95-D3(BJ)": [-12.4, -11.3, -10.6, -10.1], "PBE0-D3(BJ)": [-11.7, -10.8, -10.1, -9.7], "r²SCAN-D4": [-12.3, -11.2, -10.5, -10.0], "CCSD(T)": [-11.6, -10.7, -10.1, -9.7], "range": [1.6, 1.2, 0.9, 0.7]}, "ωB97M-V_log10_chance_per_collision": [-1.6, -0.9, -0.5, -0.3], "ωB97M-V_limited_at_300_°C_by": "the products' parting, so this is only a ceiling, and the need to line up can make the real rate far lower"}, "run_times": ["search over shapes, conformers and spins, with the learned potential OrbMol-v2, 4 runs (4 to 5 atoms): 12 to 17 s each on 4 vCPUs (AMD EPYC).", "ωB97X-D3(BJ) relaxations and vibrations, and single points in four functionals, in PySCF, 2 runs (5 atoms): 2,593 to 6,673 s each on 16 vCPUs (AMD EPYC, Intel Xeon).", "ωB97X-D3(BJ) relaxations and vibrations, and single points in four functionals, in PySCF, 2 runs (4 atoms): 14 to 43 s each on 4 vCPUs (AMD EPYC).", "search for a reaction's path, with the learned potential OrbMol-v2, 2 runs (9 atoms): 168 to 332 s each on 16 vCPUs (AMD EPYC).", "ωB97X-D3(BJ) single points along a path, in PySCF, 3 runs (9 atoms): 1,588 to 2,038 s each on 8 vCPUs (AMD EPYC, Intel Xeon).", "ωB97X-D3(BJ) saddle search and vibrations, and single points in four functionals, in PySCF (9 atoms): 7,036 s on 8 vCPUs (AMD EPYC).", "ωB97X-D3(BJ) relaxation of a complex, its vibrations, and single points in four functionals, in PySCF, 2 runs (9 atoms): 2,780 to 3,172 s each on 8 vCPUs (AMD EPYC).", "ωB97X-V relaxation of a complex, its vibrations, and single points in four functionals, in PySCF, 2 runs (9 atoms): 1,297 to 1,735 s each on 32 vCPUs (AMD EPYC, Intel Xeon).", "CCSD(T) in a triple-zeta basis, and MP2 in that and a quadruple-zeta one, in PySCF (5 atoms): 3,244 s on 32 vCPUs (Intel Xeon).", "CCSD(T) in a triple-zeta basis, and MP2 in that and a quadruple-zeta one, in PySCF, 2 runs (4 atoms): 5 to 48 s each on 4 vCPUs (AMD EPYC).", "CCSD(T) in a triple-zeta basis, and MP2 in that and a quadruple-zeta one, in PySCF (5 atoms): 2,844 s on 16 vCPUs (Intel Xeon)."]}